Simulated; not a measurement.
{"material": "Pm-3m NbIr₃(110) on Fm-3m Mg₂Ge(110)", "family": "metals on semiconductors and insulators", "design": {"substrate": "Mg2Ge", "film": "NbIr3", "fit": 1}, "method": "One abrupt interface between two stoichiometric slabs in vacuum, at 0 K, with the film strained to the substrate. Indices are on the axes of each space group's standard setting. Each crystal was relaxed beforehand in r²SCAN+rVV10 in VASP. The learned potential PET-MAD ranked its faces and endings, and with D3 chose the arrangement, and but for magnetic metals and some other magnets set the film's thinning and inner displacements and each slab's far face, which DFT holds as they are. r²SCAN+rVV10 in our DFT code (PAW, 480 eV, dipole correction) relaxed up to 6 Å on each side of the interface, and the same atoms of each slab alone, for up to three pairs of endings. The values are those of the pair with the highest work of separation less the cost of its two cuts, which is the potential's less what the bare slabs gain in DFT. Band edges are those of the unstrained bulk crystals in HSE06, plus any spin–orbit shift from r²SCAN in VASP, lined up by the atoms' potentials in each slab's middle, and followed to the interface along any field there.", "check_against_measurements": {"summary": "The barriers were compared with published measurements on 249 pairs, whatever face was measured and with a pair's two barriers related by its measured gap, and were 0.45 eV off for electrons and 0.53 for holes (root mean square), with the largest misses on wide gaps. Their differences between two substrates under one metal beat predicting none, though for electrons only narrowly without the gaps of over 5 eV, but those between two metals on one substrate didn't: they were 0.44 eV off against 0.38, though 70% of those measured at 0.2 eV or more had the right sign. The works were compared with those of 62 pairs, mostly from liquid drops on ceramics or glass and then raised by 28% (the median by which the solid metals' calculated surface energies exceed their liquids' measured surface tensions), and were 0.76 J/m² too high on average, most of all on nitrides, SiC and diamond, and their differences were worse than predicting none (1.04 against 0.54 J/m²). The dipole is unchecked. Where two metals' barriers were calculated to differ by 0.65 eV or more, the measured difference was typically a third of that, so a ranking of metals is the calculation's, and may not hold in real contacts. The 25 electron barriers that were calculated at 0.6 eV or less, with 1.5 eV or more for holes, were 0.5 eV too low on average. About a fifth of the library was added after this comparison: most of its magnets, ordered alloys and semimetals, every crystal of over 24 atoms, and those with Pr, Nd or a noble gas. Eleven electron barriers with those metals, seven of them Cr's, were then 0.77 eV off, or 0.43 without Cr on BN, which was 2.2 eV too low. Three more were stopped unfinished.", "properties": {"electron barrier": {"bar": "missed, with an error in a change of substrate of 0.63 eV, against a bar of 0.40 and 1.31 for predicting no change", "least_change_taken_as_resolved": "0.65 eV"}, "hole barrier": {"bar": "missed, with an error in a change of substrate of 0.80 eV, against a bar of 0.40 and 1.71 for predicting no change", "least_change_taken_as_resolved": "0.8 eV"}}, "failed": {"a barrier's change between two metals on one substrate": "an error of 0.44 eV, against a bar of 0.40 and 0.38 for predicting no change", "work of separation": "an error in a change of 1.04 J/m², against a bar of 0.45 and 0.54 for predicting no change"}}, "known_limit": "Against measurements of liquid metals on crystals with a gap, this method's works of separation did worse than predicting no change. They are those of ideal, clean faces, and can be many times the measured ones, above all on diamond, SiC and nitrides. Our DFT code often warns that a k-mesh, which is shifted off Γ, lacks the crystal's symmetry. For 107 bulk crystals with that warning, the HSE06 gaps were within 0.1 eV of VASP's. Its effect on the slabs is untested.", "warnings": ["Nothing tests how far the two crystals would react in time, or whether this interface could be grown. Other faces, endings or oxygen contents can give very different values."], "caution": "Some of these results are doubtful; see the notes after them.", "substrate": {"formula": "Mg2Ge", "space_group": "Fm-3m", "lattice_lengths_A": [6.343, 6.343, 6.343], "face": "(110)", "cells_in_the_ending": 1, "outer_planes_before_relaxing": "Mg₂Ge, Mg₂Ge at 2.2 Å", "on_the_relaxed_bare_face": "each element's outermost atom lies at a depth of 0.0 Å for Ge and 0.1 Å for Mg", "hse06_gap_eV": 0.42, "r2scan_rvv10_gap_without_spin_orbit_coupling_eV": 0.39, "spin_orbit_coupling_included": true, "bare_ionisation_energy_eV": 4.13, "bare_electron_affinity_eV": 3.71}, "film": {"formula": "NbIr3", "space_group": "Pm-3m", "lattice_lengths_A": [3.888, 3.888, 3.888], "face": "(110)", "cells_in_the_ending": 1, "outer_planes_before_relaxing": "Ir₂, NbIr at 1.4 Å, Ir₂ at 2.7 Å", "on_the_relaxed_bare_face": "each element's outermost atom lies at a depth of 0.0 Å for Ir and 1.2 Å for Nb", "note": "The lattice lengths are the unstrained crystal's, and the bare levels the strained film's.", "bare_work_function_eV": 4.61}, "fit": "4 cells of NbIr₃(110) on 3 of Mg₂Ge(110), with [001] along [1-1-2], in 85.3 Å² and 170 atoms; the film is strained by −0.1% and −0.1% in the plane and +0.2% along its normal", "values": {"electron_barrier_eV": 0.28, "hole_barrier_eV": 0.14, "work_of_separation_J_per_m2": 3.62, "shortest_distance_across_A": 2.5, "interface_dipole_eV": 0.62}, "standard_errors": {}, "definitions": {"electron_barrier_eV": "The substrate's conduction edge less the Fermi level.", "hole_barrier_eV": "The Fermi level less the substrate's valence edge.", "work_of_separation_J_per_m2": "The energy to part the interface into two relaxed slabs, with the film still strained.", "shortest_distance_across_A": "The shortest distance between an atom of the substrate and one of the film.", "interface_dipole_eV": "How far joining raises the film's levels against the substrate's, from where a common vacuum level puts them."}, "search": ["the learned potential PET-MAD, with D3's dispersion, relaxed 32 placings of 2 pairs of endings, and has a work of separation of 3.73 J/m² for this one", "Mg₂Ge ends, before relaxing and in one cell of its face, in Mg₂Ge, Mg₂Ge at 2.2 Å", "NbIr₃ ends, before relaxing and in one cell of its face, in Ir₂, NbIr at 1.4 Å, Ir₂ at 2.7 Å"], "other_endings": ["in the same DFT with NbIr₃ ending in NbIr, Ir₂ at 1.4 Å, NbIr at 2.7 Å, which ranks 1.05 J/m² behind: electron barrier 0.20 eV, hole barrier 0.22 eV, dipole +0.03 eV and work of separation 2.56 J/m², with a bare work function of 3.94 eV for NbIr₃ and Nb–Ge nearest across (its joined cell's furthest atom, of Mg, moved 1.71 Å; less sure, for a rearranged joined cell and the start of a reaction or of mixing)"], "bonding": "shortest distance across 2.50 Å (Ir–Ge, the film's atom first); contacts within 1.17 times their covalent radii and 0.7 Å of both atoms' shortest: Ir–Ge 11.7 per nm² at 2.50–2.87 Å, Ir–Mg 30.5 per nm² at 2.55–3.17 Å, Nb–Ge 2.3 per nm² at 2.78 Å, Nb–Mg 2.3 per nm² at 2.92 Å", "structure": {"cell_A": [[4.485, 6.342, 0.0], [-8.97, 6.342, 0.0], [0.0, 0.0, 48.0]], "symbols": "Mg Mg Ge Mg Mg Ge Mg Mg Ge Mg Mg Ge Mg Mg Ge Mg Mg Ge Mg Mg Ge Mg Mg Ge Mg Mg Ge Mg Mg Ge Mg Mg Ge Mg Mg Ge Mg Mg Ge Mg Mg Ge Mg Mg Ge Mg Mg Ge Mg Mg Ge Mg Mg Ge Mg Mg Ge Mg Mg Ge Mg Mg Ge Mg Mg Ge Mg Mg Ge Mg Mg Ge Mg Mg Ge Mg Mg Ge Mg Mg Ge Mg Mg Ge Mg Mg Ge Mg Mg Ge Nb Ir Ir Ir Nb Ir Ir Ir Nb Ir Ir Ir Nb Ir Ir Ir Nb Ir Ir Ir Nb Ir Ir Ir Nb Ir Ir Ir Nb Ir Ir Ir Nb Ir Ir Ir Nb Ir Ir Ir Nb Ir Ir Ir Nb Ir Ir Ir Nb Ir Ir Ir Nb Ir Ir Ir Nb Ir Ir Ir Nb Ir Ir Ir Nb Ir Ir Ir Nb Ir Ir Ir Nb Ir Ir Ir Nb Ir Ir Ir", "substrate_atoms": 90, "positions_from_the_learned_potential_A": [[-4.48, 10.97, 7.03], [-4.48, 8.06, 7.02], [-2.24, 9.51, 6.93], [-2.24, 7.95, 9.18], [-2.24, 11.07, 9.18], [-4.48, 6.34, 9.15], [-4.48, 11.1, 11.44], [-4.48, 7.93, 11.44], [-2.24, 9.51, 11.44], [-2.24, 7.93, 13.69], [-6.73, 4.76, 13.69], [-4.48, 6.34, 13.69], [-4.48, 11.1, 15.93], [-4.48, 7.93, 15.93], [-2.24, 9.51, 15.93], [-2.24, 7.93, 18.17], [-2.24, 11.1, 18.17], [-4.48, 6.34, 18.17], [-4.48, 11.1, 20.41], [-4.48, 7.93, 20.41], [-2.24, 9.51, 20.41], [-2.27, 7.88, 22.7], [-2.21, 11.06, 22.61], [-4.5, 6.3, 22.72], [-4.46, 10.98, 24.64], [-4.61, 7.8, 25.18], [-2.25, 9.27, 24.94], [-1.29, 7.94, 27.48], [-3.36, 9.78, 27.29], [-5.45, 6.24, 27.44], [0.0, 4.63, 7.03], [0.0, 1.71, 7.02], [-6.73, 9.51, 6.93], [-6.73, 7.95, 9.18], [2.24, 4.73, 9.18], [0.0, 0.0, 9.15], [-0.0, 4.76, 11.44], [0.0, 1.59, 11.44], [2.24, 3.17, 11.44], [-6.73, 7.93, 13.69], [2.24, 4.76, 13.69], [0.0, 0.0, 13.69], [-0.0, 4.76, 15.93], [0.0, 1.59, 15.93], [2.24, 3.17, 15.93], [-6.73, 7.93, 18.17], [2.24, 4.76, 18.17], [0.0, 0.0, 18.17], [-0.0, 4.76, 20.41], [0.0, 1.59, 20.41], [2.24, 3.17, 20.41], [-6.66, 7.91, 22.63], [2.18, 4.77, 22.63], [-4.49, 12.68, 22.58], [0.12, 4.89, 25.19], [-0.02, 1.71, 24.63], [-6.73, 9.51, 24.79], [-7.35, 8.23, 27.2], [2.86, 4.44, 27.2], [4.47, 6.35, 26.72], [-4.48, 4.63, 7.03], [0.0, 8.06, 7.02], [-2.24, 3.17, 6.93], [-2.24, 1.61, 9.18], [-2.24, 4.73, 9.18], [0.0, 6.34, 9.15], [-4.48, 4.76, 11.44], [-0.0, 7.93, 11.44], [-2.24, 3.17, 11.44], [2.24, 7.93, 13.69], [-2.24, 4.76, 13.69], [0.0, 6.34, 13.69], [-4.48, 4.76, 15.93], [-0.0, 7.93, 15.93], [-2.24, 3.17, 15.93], [2.24, 7.93, 18.17], [-2.24, 4.76, 18.17], [0.0, 6.34, 18.17], [-4.48, 4.76, 20.41], [-0.0, 7.93, 20.41], [-2.24, 3.17, 20.41], [-2.27, 1.63, 22.61], [-2.22, 4.8, 22.71], [0.02, 6.38, 22.72], [-4.78, 4.73, 24.97], [0.3, 7.96, 24.97], [-2.24, 3.41, 24.94], [-1.13, 2.89, 27.29], [-3.2, 4.73, 27.49], [0.96, 6.43, 27.44], [-5.61, 6.34, 41.07], [-7.85, 7.92, 41.06], [-3.38, 7.14, 39.9], [-5.6, 8.71, 39.9], [1.12, 1.58, 38.45], [-5.61, 6.34, 38.47], [-5.61, 8.71, 37.08], [-3.37, 7.13, 37.08], [-5.61, 6.34, 35.7], [-7.85, 7.92, 35.7], [-3.37, 7.13, 34.32], [-5.61, 8.72, 34.32], [1.12, 1.58, 32.91], [-5.61, 6.34, 32.96], [-5.62, 8.73, 31.6], [-3.36, 7.13, 31.6], [-5.62, 6.35, 30.22], [1.1, 1.61, 30.19], [-3.4, 7.12, 28.86], [-5.52, 8.71, 28.87], [-1.13, 3.16, 41.07], [-3.36, 4.75, 41.06], [1.11, 3.96, 39.9], [-1.12, 5.54, 39.9], [-3.37, 4.75, 38.45], [-1.12, 3.16, 38.47], [-1.12, 5.54, 37.08], [1.11, 3.96, 37.08], [-1.12, 3.17, 35.7], [-3.37, 4.75, 35.7], [1.12, 3.96, 34.32], [-1.12, 5.55, 34.32], [-3.36, 4.76, 32.94], [-1.12, 3.16, 32.94], [-1.14, 5.55, 31.61], [1.13, 3.95, 31.6], [-1.17, 3.16, 30.17], [-3.35, 4.75, 30.25], [1.02, 3.97, 28.87], [-1.09, 5.56, 28.86], [-3.37, 9.51, 41.07], [-5.61, 11.09, 41.06], [-1.13, 10.31, 39.9], [-3.36, 11.88, 39.9], [3.36, 4.75, 38.45], [-3.37, 9.51, 38.47], [-3.36, 11.89, 37.08], [-1.13, 10.3, 37.08], [-3.37, 9.51, 35.7], [-5.61, 11.1, 35.7], [-1.12, 10.3, 34.32], [-3.37, 11.89, 34.32], [3.36, 4.76, 32.91], [-3.37, 9.52, 32.94], [-3.37, 11.9, 31.57], [-5.6, 3.96, 31.6], [-3.33, 9.53, 30.17], [-5.59, 11.07, 30.19], [-5.58, 4.01, 28.86], [-7.8, 5.62, 28.8], [1.12, 6.34, 41.07], [-1.12, 7.92, 41.06], [3.35, 7.14, 39.9], [1.12, 8.71, 39.9], [-1.13, 7.92, 38.45], [1.12, 6.34, 38.47], [1.12, 8.71, 37.08], [3.36, 7.13, 37.08], [1.12, 6.34, 35.7], [-1.12, 7.92, 35.7], [3.36, 7.13, 34.32], [1.12, 8.72, 34.32], [-1.13, 7.93, 32.94], [1.12, 6.34, 32.96], [1.11, 8.72, 31.6], [3.36, 7.12, 31.57], [1.12, 6.33, 30.22], [-1.14, 7.93, 30.25], [3.3, 7.05, 28.81], [1.09, 8.67, 28.86]], "relaxed_positions_A": [[-4.48, 10.97, 7.03], [-4.48, 8.06, 7.02], [-2.24, 9.51, 6.93], [-2.24, 7.95, 9.18], [-2.24, 11.07, 9.18], [-4.48, 6.34, 9.15], [-4.48, 11.1, 11.44], [-4.48, 7.93, 11.44], [-2.24, 9.51, 11.44], [-2.24, 7.93, 13.69], [-6.73, 4.76, 13.69], [-4.48, 6.34, 13.69], [-4.48, 11.1, 15.93], [-4.48, 7.93, 15.93], [-2.24, 9.51, 15.93], [-2.24, 7.93, 18.17], [-2.24, 11.1, 18.17], [-4.48, 6.34, 18.17], [-4.48, 11.1, 20.41], [-4.48, 7.93, 20.41], [-2.24, 9.51, 20.41], [-2.27, 7.87, 22.69], [-2.22, 11.05, 22.62], [-4.51, 6.3, 22.72], [-4.45, 11.0, 24.66], [-4.61, 7.81, 25.17], [-2.26, 9.26, 24.93], [-1.28, 7.95, 27.54], [-3.33, 9.84, 27.31], [-5.48, 6.23, 27.5], [0.0, 4.63, 7.03], [0.0, 1.71, 7.02], [-6.73, 9.51, 6.93], [-6.73, 7.95, 9.18], [2.24, 4.73, 9.18], [0.0, 0.0, 9.15], [0.0, 4.76, 11.44], [0.0, 1.59, 11.44], [2.24, 3.17, 11.44], [-6.73, 7.93, 13.69], [2.24, 4.76, 13.69], [0.0, 0.0, 13.69], [0.0, 4.76, 15.93], [0.0, 1.59, 15.93], [2.24, 3.17, 15.93], [-6.73, 7.93, 18.17], [2.24, 4.76, 18.17], [0.0, 0.0, 18.17], [0.0, 4.76, 20.41], [0.0, 1.59, 20.41], [2.24, 3.17, 20.41], [-6.67, 7.92, 22.63], [2.18, 4.77, 22.63], [-4.49, 12.68, 22.59], [0.13, 4.88, 25.18], [-0.03, 1.68, 24.66], [-6.73, 9.51, 24.82], [-7.35, 8.25, 27.24], [2.86, 4.43, 27.25], [4.48, 6.34, 26.77], [-4.48, 4.63, 7.03], [0.0, 8.06, 7.02], [-2.24, 3.17, 6.93], [-2.24, 1.61, 9.18], [-2.24, 4.73, 9.18], [0.0, 6.34, 9.15], [-4.48, 4.76, 11.44], [0.0, 7.93, 11.44], [-2.24, 3.17, 11.44], [2.24, 7.93, 13.69], [-2.24, 4.76, 13.69], [0.0, 6.34, 13.69], [-4.48, 4.76, 15.93], [0.0, 7.93, 15.93], [-2.24, 3.17, 15.93], [2.24, 7.93, 18.17], [-2.24, 4.76, 18.17], [0.0, 6.34, 18.17], [-4.48, 4.76, 20.41], [0.0, 7.93, 20.41], [-2.24, 3.17, 20.41], [-2.27, 1.63, 22.62], [-2.22, 4.81, 22.69], [0.03, 6.38, 22.72], [-4.78, 4.72, 24.98], [0.29, 7.96, 24.98], [-2.23, 3.43, 24.93], [-1.16, 2.84, 27.31], [-3.21, 4.73, 27.54], [0.99, 6.45, 27.5], [-5.61, 6.34, 41.13], [-7.85, 7.92, 41.12], [-3.38, 7.14, 39.97], [-5.6, 8.71, 39.97], [1.12, 1.58, 38.52], [-5.61, 6.34, 38.54], [-5.61, 8.72, 37.14], [-3.37, 7.13, 37.14], [-5.61, 6.34, 35.77], [-7.85, 7.93, 35.77], [-3.37, 7.13, 34.39], [-5.61, 8.72, 34.39], [1.12, 1.58, 32.96], [-5.61, 6.34, 33.03], [-5.62, 8.72, 31.68], [-3.36, 7.14, 31.68], [-5.61, 6.34, 30.28], [1.1, 1.61, 30.27], [-3.41, 7.12, 28.94], [-5.51, 8.71, 28.94], [-1.12, 3.17, 41.13], [-3.36, 4.75, 41.12], [1.11, 3.97, 39.97], [-1.12, 5.54, 39.97], [-3.37, 4.75, 38.52], [-1.12, 3.17, 38.54], [-1.12, 5.54, 37.14], [1.12, 3.96, 37.14], [-1.12, 3.17, 35.77], [-3.36, 4.75, 35.77], [1.12, 3.96, 34.39], [-1.12, 5.55, 34.39], [-3.37, 4.76, 32.98], [-1.12, 3.16, 33.02], [-1.13, 5.54, 31.68], [1.13, 3.96, 31.68], [-1.16, 3.15, 30.21], [-3.33, 4.75, 30.31], [1.02, 3.97, 28.94], [-1.08, 5.56, 28.94], [-3.37, 9.51, 41.13], [-5.61, 11.09, 41.12], [-1.13, 10.31, 39.97], [-3.36, 11.88, 39.97], [3.36, 4.75, 38.52], [-3.37, 9.51, 38.54], [-3.36, 11.89, 37.14], [-1.13, 10.31, 37.14], [-3.37, 9.51, 35.77], [-5.61, 11.1, 35.77], [-1.12, 10.3, 34.39], [-3.37, 11.89, 34.39], [3.36, 4.76, 32.96], [-3.37, 9.52, 33.02], [-3.37, 11.9, 31.65], [-5.61, 3.96, 31.67], [-3.33, 9.54, 30.21], [-5.59, 11.07, 30.27], [-5.56, 4.0, 28.93], [-7.78, 5.65, 28.86], [1.12, 6.34, 41.13], [-1.12, 7.92, 41.12], [3.35, 7.14, 39.97], [1.12, 8.71, 39.97], [-1.13, 7.93, 38.52], [1.12, 6.34, 38.54], [1.12, 8.72, 37.14], [3.36, 7.13, 37.14], [1.12, 6.34, 35.77], [-1.12, 7.93, 35.77], [3.36, 7.13, 34.39], [1.12, 8.72, 34.39], [-1.12, 7.92, 32.98], [1.12, 6.34, 33.03], [1.12, 8.72, 31.67], [3.36, 7.13, 31.65], [1.12, 6.34, 30.28], [-1.16, 7.93, 30.31], [3.29, 7.04, 28.86], [1.07, 8.68, 28.93]], "largest_force_eV_per_A": 0.024}, "notes_on_the_results": {"warnings": ["The joined cell has rearranged, moving an atom of Mg in Mg₂Ge by 1.7 Å, and another search could end elsewhere."]}, "run_times": ["structure search with the learned potential PET-MAD and D3 (170 atoms): 227 s on 16 vCPUs (Intel Xeon).", "r²SCAN+rVV10 potentials and edges of a bulk crystal in our DFT code (3 atoms): 4 s on 16 vCPUs (AMD EPYC).", "HSE06 band edges of a bulk crystal in our DFT code (3 atoms): 9 s on 16 vCPUs (AMD EPYC).", "r²SCAN+rVV10 relaxation of a slab in our DFT code, 5 runs (80 to 170 atoms): 44 to 646 s each on 16 vCPUs (AMD EPYC, Intel Xeon).", "r²SCAN+rVV10 single point of a slab in our DFT code, 2 runs (170 atoms): 247 to 261 s each on 60 vCPUs (AMD EPYC).", "r²SCAN+rVV10 single point of a slab in our DFT code, 3 runs (80 to 90 atoms): 82 to 116 s each on 16 vCPUs (AMD EPYC, Intel Xeon)."]}